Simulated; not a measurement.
{"material": "Fd-3m Si(100) on I4/mmm Sr₄As₂O(001)", "family": "junctions of semiconductors and insulators", "design": {"substrate": "Sr4As2O", "film": "Si", "fit": 1}, "method": "One abrupt interface between two stoichiometric slabs in vacuum, at 0 K, with the film strained to the substrate. Indices are on the axes of each space group's standard setting. Each crystal was relaxed beforehand in r²SCAN+rVV10 in VASP. The learned potential PET-MAD ranked its faces and endings, and with D3 chose the arrangement, and but for magnetic metals and some other magnets set the film's thinning and inner displacements and each slab's far face, which DFT holds as they are. r²SCAN+rVV10 in our DFT code (PAW, 480 eV, dipole correction) relaxed up to 6 Å on each side of the interface, and the same atoms of each slab alone, for up to three pairs of endings. The values are those of the pair with the highest work of separation less the cost of its two cuts, which is the potential's less what the bare slabs gain in DFT. Band edges are those of the unstrained bulk crystals in HSE06, plus any spin–orbit shift from r²SCAN in VASP, lined up by the atoms' potentials in each slab's middle, and followed to the interface along any field there.", "check_against_measurements": {"summary": "The valence offsets were compared with published measurements on 103 pairs, whatever face was measured, and the conduction offsets on 40, many of them derived from measured gaps. They were 0.91 and 0.93 eV off (root mean square). Half of the valence offsets were within 0.38 eV, but 19 missed by over 1 eV, and the worst by 3.9 eV. Sorted afterwards, those with a face that is said to be made neutral by a partly filled plane, or with a warning of a field, did no better than predicting no change, and those with a gap of over 6 eV were about 1.2 eV off. The work and the dipole are unchecked. About a fifth of the library was added after this comparison: most of its magnets, ordered alloys and semimetals, every crystal of over 24 atoms, and those with Pr, Nd or a noble gas.", "properties": {"valence offset": {"bar": "missed, with a mean error in a change of 0.92 eV, against a bar of 0.35 and 1.76 for predicting no change", "least_change_taken_as_resolved": "0.95 eV"}, "conduction offset": {"bar": "missed, with a mean error in a change of 0.70 eV, against a bar of 0.35 and 1.42 for predicting no change", "least_change_taken_as_resolved": "0.95 eV"}}}, "known_limit": "Our DFT code often warns that a k-mesh, which is shifted off Γ, lacks the crystal's symmetry. For 107 bulk crystals with that warning, the HSE06 gaps were within 0.1 eV of VASP's. Its effect on the slabs is untested.", "warnings": ["Nothing tests how far the two crystals would react in time, or whether this interface could be grown. Other faces, endings or oxygen contents can give very different values."], "caution": "Some of these results are doubtful; see the notes after them.", "substrate": {"formula": "Sr4As2O", "space_group": "I4/mmm", "lattice_lengths_A": [4.839, 4.839, 16.302], "face": "(001)", "cells_in_the_ending": 1, "outer_planes_before_relaxing": "Sr, As at 0.6 Å, Sr₂O at 2.8 Å", "on_the_relaxed_bare_face": "each element's outermost atom lies at a depth of 0.0 Å for Sr, 0.5 Å for As and 2.6 Å for O", "hse06_gap_eV": 1.75, "r2scan_rvv10_gap_without_spin_orbit_coupling_eV": 1.52, "spin_orbit_coupling_included": true, "bare_ionisation_energy_eV": 3.72, "bare_electron_affinity_eV": 1.97}, "film": {"formula": "Si", "space_group": "Fd-3m", "lattice_lengths_A": [5.431, 5.431, 5.431], "face": "(100)", "cells_in_the_ending": 1, "outer_planes_before_relaxing": "Si, Si at 1.4 Å, Si at 2.7 Å", "note": "The lattice lengths are the unstrained crystal's, and the bare levels the strained film's.", "hse06_gap_eV": 1.12, "r2scan_rvv10_gap_without_spin_orbit_coupling_eV": 0.72, "spin_orbit_coupling_included": false, "bare_ionisation_energy_eV": 5.34, "bare_electron_affinity_eV": 4.23}, "fit": "8 cells of Si(100) on 5 of Sr₄As₂O(001), with [010] along [2-10], in 117.1 Å² and 257 atoms; the film is strained by −0.4% and −0.4% in the plane and +0.4% along its normal", "values": {"valence_offset_eV": 0.31, "conduction_offset_eV": -0.32, "work_of_separation_J_per_m2": 1.2, "shortest_distance_across_A": 2.37, "interface_dipole_eV": 1.94, "alignment": "straddling (type I), with the lower conduction edge in Si and the higher valence edge in Si"}, "standard_errors": {}, "definitions": {"valence_offset_eV": "The film's valence edge less the substrate's.", "conduction_offset_eV": "The film's conduction edge less the substrate's.", "work_of_separation_J_per_m2": "The energy to part the interface into two relaxed slabs, with the film still strained.", "shortest_distance_across_A": "The shortest distance between an atom of the substrate and one of the film.", "interface_dipole_eV": "How far joining raises the film's levels against the substrate's, from where a common vacuum level puts them."}, "search": ["the learned potential PET-MAD, with D3's dispersion, relaxed 32 placings, and has a work of separation of 1.23 J/m² for this one", "Sr₄As₂O ends, before relaxing and in one cell of its face, in Sr, As at 0.6 Å, Sr₂O at 2.8 Å", "Si ends, before relaxing and in one cell of its face, in Si, Si at 1.4 Å, Si at 2.7 Å", "the far face of Si, away from the interface, is capped with hydrogen, which the count of atoms includes"], "other_endings": [], "bonding": "shortest distance across 2.37 Å (Si–As, the film's atom first); contacts within 1.17 times their covalent radii and 0.7 Å of both atoms' shortest: Si–As 3.4 per nm² at 2.37–2.42 Å, Si–Sr 12.0 per nm² at 2.84–3.52 Å", "structure": {"cell_A": [[4.839, 9.678, 0.0], [-9.678, 4.839, 0.0], [0.0, 0.0, 60.48]], "symbols": "Sr As Sr Sr O As Sr Sr As Sr Sr O As Sr Sr As Sr Sr O As Sr Sr As Sr Sr O As Sr Sr As Sr Sr O As Sr Sr As Sr Sr O As Sr Sr As Sr Sr O As Sr Sr As Sr Sr O As Sr Sr As Sr Sr O As Sr Sr As Sr Sr O As Sr Sr As Sr Sr O As Sr Sr As Sr Sr O As Sr Sr As Sr Sr O As Sr Sr As Sr Sr O As Sr Sr As Sr Sr O As Sr Si Si Si Si Si Si Si Si Si Si Si Si Si Si Si Si Si H H Si Si Si Si Si Si Si Si Si Si Si Si Si Si Si Si Si H H Si Si Si Si Si Si Si Si Si Si Si Si Si Si Si Si Si H H Si Si Si Si Si Si Si Si Si Si Si Si Si Si Si Si Si H H Si Si Si Si Si Si Si Si Si Si Si Si Si Si Si Si Si H H Si Si Si Si Si Si Si Si Si Si Si Si Si Si Si Si Si H H Si Si Si Si Si Si Si Si Si Si Si Si Si Si Si Si Si H H Si Si Si Si Si Si Si Si Si Si Si Si Si Si Si Si Si H H", "substrate_atoms": 105, "positions_from_the_learned_potential_A": [[-4.84, 4.85, 6.8], [-2.42, 7.25, 7.33], [-2.42, 4.84, 9.53], [-4.84, 7.26, 9.53], [-4.84, 4.84, 9.4], [-2.42, 7.26, 11.79], [-0.0, 9.68, 12.4], [-2.42, 7.26, 14.9], [-4.84, 4.84, 15.51], [-4.84, 7.26, 17.73], [-2.42, 4.84, 17.73], [-2.42, 7.26, 17.73], [-4.84, 4.84, 19.94], [-2.42, 7.26, 20.55], [-4.84, 4.84, 23.05], [-2.42, 7.26, 23.66], [-2.43, 4.95, 25.84], [-4.92, 7.21, 25.81], [-4.84, 4.84, 25.5], [-3.1, 7.36, 28.34], [1.04, 9.98, 28.49], [-4.84, 9.68, 6.8], [-2.42, 12.09, 7.33], [-2.42, 9.68, 9.53], [-4.84, 12.1, 9.53], [-4.84, 9.68, 9.4], [-2.42, 12.1, 11.79], [-4.84, 4.84, 12.4], [-2.42, 12.1, 14.9], [-4.84, 9.68, 15.51], [-4.84, 12.1, 17.73], [-2.42, 9.68, 17.73], [-2.42, 12.1, 17.73], [-4.84, 9.68, 19.94], [-2.42, 12.1, 20.55], [-4.84, 9.68, 23.05], [-2.42, 12.1, 23.66], [-2.42, 9.67, 26.25], [-4.9, 12.07, 25.78], [-4.92, 9.65, 25.88], [-1.75, 11.98, 28.34], [-4.84, 4.83, 29.19], [0.0, 0.01, 6.8], [-7.26, 7.25, 7.33], [-7.26, 4.84, 9.53], [-0.0, 2.42, 9.53], [-4.84, 14.52, 9.4], [-7.26, 7.26, 11.79], [-4.84, 9.68, 12.4], [-7.26, 7.26, 14.9], [0.0, 0.0, 15.51], [0.0, 2.42, 17.73], [-7.26, 4.84, 17.73], [-7.26, 7.26, 17.73], [0.0, 0.0, 19.94], [-7.26, 7.26, 20.55], [-9.68, 4.84, 23.05], [-7.26, 7.26, 23.66], [-7.25, 4.73, 25.83], [0.0, 2.42, 26.23], [-9.64, 4.83, 25.54], [-7.29, 6.53, 28.19], [-5.89, 9.35, 28.5], [0.0, 4.85, 6.8], [2.42, 7.25, 7.33], [2.42, 4.84, 9.53], [-0.0, 7.26, 9.53], [-0.0, 4.84, 9.4], [2.42, 7.26, 11.79], [4.84, 9.68, 12.4], [2.42, 7.26, 14.9], [0.0, 4.84, 15.51], [0.0, 7.26, 17.73], [2.42, 4.84, 17.73], [2.42, 7.26, 17.73], [0.0, 4.84, 19.94], [2.42, 7.26, 20.55], [0.0, 4.84, 23.05], [2.42, 7.26, 23.66], [2.32, 4.86, 25.63], [0.06, 7.29, 25.77], [-0.04, 4.84, 25.54], [2.42, 7.25, 27.84], [-4.5, 13.06, 29.44], [0.0, 9.68, 6.8], [-2.42, 2.41, 7.33], [2.42, 9.68, 9.53], [-0.0, 12.1, 9.53], [-0.0, 9.68, 9.4], [-2.42, 2.42, 11.79], [-0.0, 4.84, 12.4], [-2.42, 2.42, 14.9], [0.0, 9.68, 15.51], [0.0, 12.1, 17.73], [2.42, 9.68, 17.73], [-2.42, 2.42, 17.73], [0.0, 9.68, 19.94], [-2.42, 2.42, 20.55], [0.0, 9.68, 23.05], [-2.42, 2.42, 23.66], [2.53, 9.66, 25.64], [-4.77, 2.47, 25.81], [0.09, 9.7, 25.88], [-2.38, 3.13, 28.19], [-0.35, 6.24, 29.4], [0.92, 4.72, 52.3], [0.63, 6.64, 51.01], [-1.19, 6.04, 49.65], [-0.61, 4.21, 48.28], [1.21, 4.81, 46.93], [0.6, 6.63, 45.56], [-1.21, 6.02, 44.2], [-0.61, 4.21, 42.84], [1.21, 4.81, 41.47], [0.6, 6.63, 40.11], [-1.21, 6.02, 38.75], [-0.61, 4.21, 37.39], [1.21, 4.81, 36.02], [0.6, 6.62, 34.6], [-1.21, 5.97, 33.2], [-0.56, 4.08, 31.87], [1.47, 4.21, 30.61], [1.44, 4.89, 53.68], [-0.48, 4.26, 52.51], [3.34, 9.56, 52.3], [-1.79, 1.8, 51.01], [1.23, 10.87, 49.65], [1.81, 9.05, 48.28], [3.62, 9.65, 46.93], [-1.82, 1.79, 45.56], [1.21, 10.86, 44.2], [1.81, 9.05, 42.84], [3.62, 9.65, 41.47], [-1.82, 1.79, 40.11], [1.21, 10.86, 38.75], [1.81, 9.05, 37.39], [3.62, 9.65, 36.02], [-1.82, 1.8, 34.7], [1.19, 10.91, 33.38], [1.77, 9.17, 31.97], [3.36, 10.27, 30.59], [3.86, 9.73, 53.68], [1.94, 9.1, 52.51], [-7.55, 5.93, 52.3], [-7.84, 7.85, 51.01], [0.02, 2.41, 49.65], [-9.08, 5.42, 48.28], [-7.26, 6.02, 46.93], [-7.87, 7.84, 45.56], [-0.0, 2.39, 44.2], [-9.08, 5.42, 42.84], [-7.26, 6.02, 41.47], [-7.87, 7.84, 40.11], [-0.0, 2.39, 38.75], [-9.08, 5.42, 37.39], [-7.26, 6.02, 36.02], [-7.86, 7.83, 34.7], [-0.01, 2.4, 33.39], [-9.13, 5.56, 31.86], [-7.51, 6.79, 30.54], [-7.03, 6.1, 53.68], [-8.94, 5.47, 52.51], [-3.92, 7.14, 52.3], [-4.21, 9.06, 51.01], [-6.03, 8.45, 49.65], [-5.45, 6.63, 48.28], [-3.63, 7.23, 46.93], [-4.24, 9.05, 45.56], [-6.05, 8.44, 44.2], [-5.45, 6.63, 42.84], [-3.63, 7.23, 41.47], [-4.24, 9.05, 40.11], [-6.05, 8.44, 38.75], [-5.45, 6.63, 37.39], [-3.63, 7.23, 36.02], [-4.27, 9.03, 34.75], [-6.04, 8.4, 33.39], [-5.45, 6.75, 31.79], [-3.72, 7.97, 30.59], [-3.4, 7.31, 53.68], [-5.32, 6.68, 52.51], [-5.13, 10.77, 52.3], [-5.42, 12.69, 51.01], [2.44, 7.25, 49.65], [-6.66, 10.26, 48.28], [-4.84, 10.86, 46.93], [-5.45, 12.68, 45.56], [2.41, 7.23, 44.2], [-6.66, 10.26, 42.84], [-4.84, 10.86, 41.47], [-5.45, 12.68, 40.11], [2.41, 7.23, 38.75], [-6.66, 10.26, 37.39], [-4.84, 10.86, 36.02], [-5.44, 12.68, 34.6], [2.42, 7.24, 33.2], [-6.61, 10.14, 31.98], [-4.55, 10.29, 30.81], [-4.61, 10.94, 53.68], [-6.53, 10.31, 52.51], [-1.5, 11.98, 52.3], [-6.63, 4.22, 51.01], [-3.61, 13.29, 49.65], [-3.03, 11.47, 48.28], [-1.21, 12.07, 46.93], [-6.66, 4.21, 45.56], [-3.63, 13.28, 44.2], [-3.03, 11.47, 42.84], [-1.21, 12.07, 41.47], [-6.66, 4.21, 40.11], [-3.63, 13.28, 38.75], [-3.03, 11.47, 37.39], [-1.21, 12.07, 36.02], [-6.63, 4.23, 34.58], [-3.63, 13.34, 33.19], [-2.95, 11.37, 32.07], [-1.12, 11.34, 30.6], [-0.98, 12.15, 53.68], [-2.9, 11.52, 52.51], [-2.71, 3.51, 52.3], [-3.0, 5.43, 51.01], [-4.82, 4.83, 49.65], [-4.24, 3.0, 48.28], [-2.42, 3.6, 46.93], [-3.03, 5.42, 45.56], [-4.84, 4.81, 44.2], [-4.24, 3.0, 42.84], [-2.42, 3.6, 41.47], [-3.03, 5.42, 40.11], [-4.84, 4.81, 38.75], [-4.24, 3.0, 37.39], [-2.42, 3.6, 36.02], [-3.05, 5.4, 34.58], [-4.84, 4.82, 33.1], [-4.24, 2.88, 31.79], [-2.18, 2.86, 30.54], [-2.19, 3.68, 53.68], [-4.11, 3.05, 52.51], [-0.29, 8.35, 52.3], [-0.58, 10.27, 51.01], [-2.4, 9.66, 49.65], [-1.82, 7.84, 48.28], [-0.0, 8.44, 46.93], [-0.61, 10.26, 45.56], [-2.42, 9.65, 44.2], [-1.82, 7.84, 42.84], [-0.0, 8.44, 41.47], [-0.61, 10.26, 40.11], [-2.42, 9.65, 38.75], [-1.82, 7.84, 37.39], [-0.0, 8.44, 36.02], [-0.58, 10.27, 34.74], [-2.42, 9.65, 33.53], [-1.89, 7.94, 32.07], [-0.29, 9.02, 30.8], [0.23, 8.52, 53.68], [-1.69, 7.89, 52.51]], "relaxed_positions_A": [[-4.84, 4.85, 6.8], [-2.42, 7.25, 7.33], [-2.42, 4.84, 9.53], [-4.84, 7.26, 9.53], [-4.84, 4.84, 9.4], [-2.42, 7.26, 11.79], [0.0, 9.68, 12.4], [-2.42, 7.26, 14.9], [-4.84, 4.84, 15.51], [-4.84, 7.26, 17.73], [-2.42, 4.84, 17.73], [-2.42, 7.26, 17.73], [-4.84, 4.84, 19.94], [-2.42, 7.26, 20.55], [-4.84, 4.84, 23.05], [-2.42, 7.26, 23.66], [-2.43, 4.92, 25.81], [-4.91, 7.21, 25.8], [-4.84, 4.84, 25.48], [-3.14, 7.37, 28.35], [1.07, 9.98, 28.5], [-4.84, 9.68, 6.8], [-2.42, 12.09, 7.33], [-2.42, 9.68, 9.53], [-4.84, 12.1, 9.53], [-4.84, 9.68, 9.4], [-2.42, 12.1, 11.79], [-4.84, 4.84, 12.4], [-2.42, 12.1, 14.9], [-4.84, 9.68, 15.51], [-4.84, 12.1, 17.73], [-2.42, 9.68, 17.73], [-2.42, 12.1, 17.73], [-4.84, 9.68, 19.94], [-2.42, 12.1, 20.55], [-4.84, 9.68, 23.05], [-2.42, 12.1, 23.66], [-2.42, 9.67, 26.26], [-4.89, 12.07, 25.79], [-4.92, 9.66, 25.84], [-1.71, 11.96, 28.35], [-4.84, 4.83, 29.22], [0.0, 0.01, 6.8], [-7.26, 7.25, 7.33], [-7.26, 4.84, 9.53], [-0.0, 2.42, 9.53], [-4.84, 14.52, 9.4], [-7.26, 7.26, 11.79], [-4.84, 9.68, 12.4], [-7.26, 7.26, 14.9], [0.0, 0.0, 15.51], [0.0, 2.42, 17.73], [-7.26, 4.84, 17.73], [-7.26, 7.26, 17.73], [0.0, 0.0, 19.94], [-7.26, 7.26, 20.55], [-9.68, 4.84, 23.05], [-7.26, 7.26, 23.66], [-7.25, 4.76, 25.81], [0.0, 2.42, 26.25], [-9.64, 4.84, 25.52], [-7.34, 6.46, 28.24], [-5.93, 9.35, 28.51], [0.0, 4.85, 6.8], [2.42, 7.25, 7.33], [2.42, 4.84, 9.53], [-0.0, 7.26, 9.53], [-0.0, 4.84, 9.4], [2.42, 7.26, 11.79], [4.84, 9.68, 12.4], [2.42, 7.26, 14.9], [0.0, 4.84, 15.51], [0.0, 7.26, 17.73], [2.42, 4.84, 17.73], [2.42, 7.26, 17.73], [0.0, 4.84, 19.94], [2.42, 7.26, 20.55], [0.0, 4.84, 23.05], [2.42, 7.26, 23.66], [2.32, 4.88, 25.59], [0.05, 7.28, 25.78], [-0.04, 4.83, 25.52], [2.42, 7.25, 27.83], [-4.44, 13.12, 29.42], [0.0, 9.68, 6.8], [-2.42, 2.41, 7.33], [2.42, 9.68, 9.53], [-0.0, 12.1, 9.53], [-0.0, 9.68, 9.4], [-2.42, 2.42, 11.79], [0.0, 4.84, 12.4], [-2.42, 2.42, 14.9], [0.0, 9.68, 15.51], [0.0, 12.1, 17.73], [2.42, 9.68, 17.73], [-2.42, 2.42, 17.73], [0.0, 9.68, 19.94], [-2.42, 2.42, 20.55], [0.0, 9.68, 23.05], [-2.42, 2.42, 23.66], [2.52, 9.64, 25.6], [-4.77, 2.46, 25.8], [0.08, 9.69, 25.84], [-2.34, 3.19, 28.23], [-0.4, 6.2, 29.41], [0.92, 4.73, 52.33], [0.63, 6.65, 51.04], [-1.19, 6.04, 49.68], [-0.61, 4.22, 48.32], [1.21, 4.82, 46.96], [0.6, 6.63, 45.6], [-1.21, 6.03, 44.23], [-0.61, 4.21, 42.87], [1.21, 4.82, 41.51], [0.6, 6.63, 40.14], [-1.21, 6.03, 38.78], [-0.61, 4.21, 37.42], [1.21, 4.82, 36.05], [0.61, 6.63, 34.63], [-1.21, 5.99, 33.24], [-0.55, 4.09, 31.92], [1.46, 4.21, 30.67], [1.44, 4.9, 53.71], [-0.48, 4.27, 52.55], [3.34, 9.57, 52.33], [-1.79, 1.81, 51.04], [1.23, 10.88, 49.68], [1.81, 9.06, 48.32], [3.63, 9.66, 46.96], [-1.82, 1.79, 45.6], [1.21, 10.87, 44.23], [1.81, 9.05, 42.87], [3.63, 9.66, 41.51], [-1.82, 1.79, 40.14], [1.21, 10.87, 38.78], [1.81, 9.05, 37.42], [3.63, 9.66, 36.05], [-1.83, 1.8, 34.74], [1.19, 10.89, 33.41], [1.76, 9.16, 31.99], [3.37, 10.27, 30.66], [3.86, 9.74, 53.71], [1.94, 9.11, 52.55], [-7.55, 5.94, 52.33], [-7.84, 7.86, 51.04], [0.02, 2.41, 49.68], [-9.08, 5.43, 48.32], [-7.26, 6.03, 46.96], [-7.87, 7.84, 45.6], [-0.0, 2.4, 44.23], [-9.08, 5.42, 42.87], [-7.26, 6.03, 41.51], [-7.87, 7.84, 40.14], [-0.0, 2.4, 38.78], [-9.08, 5.42, 37.42], [-7.26, 6.03, 36.05], [-7.86, 7.84, 34.74], [-0.0, 2.4, 33.42], [-9.14, 5.55, 31.92], [-7.52, 6.77, 30.58], [-7.02, 6.11, 53.71], [-8.94, 5.48, 52.55], [-3.92, 7.15, 52.33], [-4.21, 9.07, 51.04], [-6.03, 8.46, 49.68], [-5.45, 6.64, 48.32], [-3.63, 7.24, 46.96], [-4.24, 9.05, 45.6], [-6.05, 8.45, 44.23], [-5.45, 6.63, 42.87], [-3.63, 7.24, 41.51], [-4.24, 9.05, 40.14], [-6.05, 8.45, 38.78], [-5.45, 6.63, 37.42], [-3.63, 7.24, 36.05], [-4.27, 9.04, 34.77], [-6.04, 8.42, 33.41], [-5.46, 6.76, 31.84], [-3.73, 7.97, 30.61], [-3.4, 7.32, 53.71], [-5.31, 6.69, 52.55], [-5.13, 10.78, 52.33], [-5.42, 12.69, 51.04], [2.44, 7.25, 49.68], [-6.66, 10.27, 48.32], [-4.84, 10.87, 46.96], [-5.45, 12.68, 45.6], [2.42, 7.24, 44.23], [-6.66, 10.26, 42.87], [-4.84, 10.87, 41.51], [-5.45, 12.68, 40.14], [2.42, 7.24, 38.78], [-6.66, 10.26, 37.42], [-4.84, 10.87, 36.05], [-5.45, 12.69, 34.63], [2.42, 7.24, 33.23], [-6.6, 10.16, 32.0], [-4.55, 10.3, 30.81], [-4.61, 10.95, 53.71], [-6.52, 10.32, 52.55], [-1.5, 11.99, 52.33], [-6.63, 4.23, 51.04], [-3.61, 13.3, 49.68], [-3.03, 11.48, 48.32], [-1.21, 12.08, 46.96], [-6.66, 4.21, 45.6], [-3.63, 13.29, 44.23], [-3.03, 11.47, 42.87], [-1.21, 12.08, 41.51], [-6.66, 4.21, 40.14], [-3.63, 13.29, 38.78], [-3.03, 11.47, 37.42], [-1.21, 12.08, 36.05], [-6.64, 4.23, 34.61], [-3.64, 13.33, 33.23], [-2.96, 11.37, 32.08], [-1.11, 11.35, 30.62], [-0.98, 12.16, 53.71], [-2.89, 11.52, 52.55], [-2.71, 3.52, 52.33], [-3.0, 5.44, 51.04], [-4.82, 4.83, 49.68], [-4.24, 3.01, 48.32], [-2.42, 3.61, 46.96], [-3.03, 5.42, 45.6], [-4.84, 4.82, 44.23], [-4.24, 3.0, 42.87], [-2.42, 3.61, 41.51], [-3.03, 5.42, 40.14], [-4.84, 4.82, 38.78], [-4.24, 3.0, 37.42], [-2.42, 3.61, 36.05], [-3.05, 5.41, 34.61], [-4.84, 4.82, 33.14], [-4.23, 2.88, 31.83], [-2.16, 2.87, 30.58], [-2.19, 3.69, 53.71], [-4.1, 3.06, 52.55], [-0.29, 8.36, 52.33], [-0.58, 10.28, 51.04], [-2.4, 9.67, 49.68], [-1.82, 7.85, 48.32], [-0.0, 8.45, 46.96], [-0.61, 10.26, 45.6], [-2.42, 9.66, 44.23], [-1.82, 7.84, 42.87], [-0.0, 8.45, 41.51], [-0.61, 10.26, 40.14], [-2.42, 9.66, 38.78], [-1.82, 7.84, 37.42], [-0.0, 8.45, 36.05], [-0.58, 10.28, 34.77], [-2.42, 9.66, 33.54], [-1.88, 7.94, 32.08], [-0.29, 9.01, 30.8], [0.23, 8.53, 53.71], [-1.69, 7.9, 52.55]], "largest_force_eV_per_A": 0.05}, "notes_on_the_results": {"warnings": ["The joined cell has rearranged, moving an atom of Sr in Sr₄As₂O by 1.6 Å, and another search could end elsewhere.", "The crystals have begun to react or mix, and the values include that. These atoms have lost at least half of their shortest bonds to their own crystal, and are bonded to the other: 3 Sr of Sr₄As₂O (from O to Si)."]}, "run_times": ["structure search with the learned potential PET-MAD and D3 (257 atoms): 794 s on 16 vCPUs (AMD EPYC).", "r²SCAN+rVV10 potentials and edges of a bulk crystal in our DFT code, 2 runs (2 to 7 atoms): 5 to 9 s each on 16 vCPUs (Intel Xeon).", "HSE06 band edges of a bulk crystal in our DFT code, 2 runs (2 to 7 atoms): 6 to 8 s each on 16 vCPUs (AMD EPYC, Intel Xeon).", "r²SCAN+rVV10 relaxation of a slab in our DFT code, 3 runs (105 to 257 atoms): 193 to 963 s each on 16 vCPUs (Intel Xeon).", "r²SCAN+rVV10 single point of a slab in our DFT code, 3 runs (105 to 257 atoms): 51 to 441 s each on 16 vCPUs (Intel Xeon)."]}